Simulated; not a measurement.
{"formula": "Ba5H(BO3)3", "space_group": "C222_1", "property": "effective masses", "method": {"name": "r²SCAN without spin–orbit coupling or phonons, as the bare bands' conductivity masses, averaged over each edge's carriers at 300 K", "program": "The DFT code and BoltzTraP2 26.3.1", "known_error": "We have no test on bands as narrow as its holes', whose masses depend strongly on the functional, and whose real carriers often hop as small polarons, while in our tests the electrons' masses of 12 semiconductors were 8% off HSE06's."}, "notes": ["A carrier's mass is the harmonic mean over directions.", "The distance to the next band is the least at one k-point, among the states within 0.1 eV of the edge.", "A density-of-states mass gives the effective density of states at 300 K, and can lie under the conductivity mass where a band isn't parabolic.", "Coordinates of k are in the reciprocal axes of the conventional cell.", "The remaining notes are on the crystal's structure and ground state.", "The gap in r²SCAN is typically 20 to 30% too narrow, by our tests."], "caution": "Some of these results are doubtful; see the notes after them.", "values": {"electron_mass_mₑ": 2.0, "electron_masses_by_direction_mₑ": {"along c": 1.0, "along a": 2.1, "along b": 17}, "electron_density_of_states_mass_mₑ": 3.2, "effective_density_of_conduction_states_at_300_K_per_cm3": 1.4e+20, "conduction_bottom_at": "near k = (0, 0.5, 0)", "distance_to_the_next_conduction_band_eV": 0.16, "hole_mass_mₑ": 6.1, "hole_masses_by_direction_mₑ": {"along a": 3.6, "along c": 8.8, "along b": 10}, "hole_density_of_states_mass_mₑ": 5.5, "effective_density_of_valence_states_at_300_K_per_cm3": 3.2e+20, "valence_top_at": "zone-boundary point k = (0, 1, 0)", "distance_to_the_next_valence_band_eV": 0.0}, "structure": {"cell": {"a": 10.403, "b": 14.939, "c": 7.676}, "sites": [["Ba", "4a", 0.233, 0, 0], ["Ba", "4b", 0, 0.3645, 0.25], ["Ba", "4b", 0, 0.6432, 0.25], ["Ba", "8c", 0.1263, 0.125, 0.5411], ["H", "4b", 0, 0.0368, 0.25], ["B", "4a", 0.6322, 0, 0], ["B", "8c", 0.1989, 0.2112, 0.966], ["O", "4a", 0.4985, 0, 0], ["O", "8c", 0.1217, 0.1506, 0.8796], ["O", "8c", 0.1497, 0.2937, 0.0129], ["O", "8c", 0.174, 0.3101, 0.5041], ["O", "8c", 0.1976, 0.4968, 0.8438]], "relaxed_in": "r²SCAN", "starting_structure": "a guess, made by putting other elements into another crystal's structure, and relaxing or resizing it with learned potentials"}, "ground_state": {"method": "r²SCAN", "program": "dft", "energy_above_hull_meV_per_atom": 0, "magnetic_order": "none"}, "notes_on_the_results": {"notes": ["HSE06 puts the valence top near k = (0, 0.5, 0), so the holes' masses may differ from these."]}, "run_times": {"this_property": ["r²SCAN single point with band energies, 5 runs (36 atoms, 3×3×3 k-mesh): from 22 s (bands at 24 k-points) to 2.4 min (bands at 320 k-points) on 16 vCPUs, summing to 8.1 min.", "BoltzTraP2, band interpolation and Boltzmann transport (36 atoms, 9 bands, 354 irreducible k-points): 4 s on 4 vCPUs (AMD EPYC).", "Together these used 2.2 vCPU-hours."]}}